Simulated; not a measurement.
{"material": "P-62m TaN(10-10) on P3₁21 BeF₂(10-10)", "family": "metals on semiconductors and insulators", "design": {"substrate": "BeF2", "film": "TaN", "fit": 1}, "method": "One abrupt interface between two stoichiometric slabs in vacuum, at 0 K, with the film strained to the substrate. Indices are on the axes of each space group's standard setting. Each crystal was relaxed beforehand in r²SCAN+rVV10 in VASP. The learned potential PET-MAD ranked its faces and endings, and with D3 chose the arrangement, and but for magnetic metals and some other magnets set the film's thinning and inner displacements and each slab's far face, which DFT holds as they are. r²SCAN+rVV10 in our DFT code (PAW, 480 eV, dipole correction) relaxed up to 6 Å on each side of the interface, and the same atoms of each slab alone, for up to three pairs of endings. The values are those of the pair whose joined cell has the lowest energy in that DFT, once their unlike far faces are allowed for. The joined cells have the same atoms, and what one far face costs more than another is taken from single points of the same method, on slabs as wide as one repeat of the ending, which have those far faces, as the potential relaxed them, under the same top. Band edges are those of the unstrained bulk crystals in HSE06, plus any spin–orbit shift, lined up by the atoms' potentials in each slab's middle, and followed to the interface along any field there.", "check_against_measurements": {"summary": "The barriers were compared with published measurements on 249 pairs, whatever face was measured and with a pair's two barriers related by its measured gap, and were 0.45 eV off for electrons and 0.53 for holes (root mean square), with the largest misses on wide gaps. Their differences between two substrates under one metal beat predicting none, though for electrons only narrowly without the gaps of over 5 eV, but those between two metals on one substrate didn't: they were 0.44 eV off against 0.38, though 70% of those measured at 0.2 eV or more had the right sign. The works were compared with those of 62 pairs, mostly from liquid drops on ceramics or glass and then raised by 28% (the median by which the solid metals' calculated surface energies exceed their liquids' measured surface tensions), and were 0.76 J/m² too high on average, most of all on nitrides, SiC and diamond, and their differences were worse than predicting none (1.04 against 0.54 J/m²). The dipole is unchecked. Where two metals' barriers were calculated to differ by 0.65 eV or more, the measured difference was typically a third of that, so a ranking of metals is the calculation's, and may not hold in real contacts. The 25 electron barriers that were calculated at 0.6 eV or less, with 1.5 eV or more for holes, were 0.5 eV too low on average. About a fifth of the library was added after this comparison: most of its magnets, ordered alloys and semimetals, every crystal of over 24 atoms, and those with Pr, Nd or a noble gas. Eleven electron barriers with those metals, seven of them Cr's, were then 0.77 eV off, or 0.43 without Cr on BN, which was 2.2 eV too low. Three more were stopped unfinished.", "properties": {"electron barrier": {"bar": "missed, with an error in a change of substrate of 0.63 eV, against a bar of 0.40 and 1.31 for predicting no change", "least_change_taken_as_resolved": "0.65 eV"}, "hole barrier": {"bar": "missed, with an error in a change of substrate of 0.80 eV, against a bar of 0.40 and 1.71 for predicting no change", "least_change_taken_as_resolved": "0.8 eV"}}, "failed": {"a barrier's change between two metals on one substrate": "an error of 0.44 eV, against a bar of 0.40 and 0.38 for predicting no change", "work of separation": "an error in a change of 1.04 J/m², against a bar of 0.45 and 0.54 for predicting no change"}}, "known_limit": "Against measurements of liquid metals on crystals with a gap, this method's works of separation did worse than predicting no change. They are those of ideal, clean faces, and can be many times the measured ones, above all on diamond, SiC and nitrides.", "warnings": ["Nothing tests how far the two crystals would react in time, or whether this interface could be grown. Other faces, endings or oxygen contents can give very different values."], "caution": "Some of these results are doubtful; see the notes after them.", "substrate": {"formula": "BeF2", "space_group": "P3_121", "lattice_lengths_A": [4.613, 4.613, 5.093], "face": "(10-10)", "cells_in_the_ending": 1, "outer_planes_before_relaxing": "F, Be at 0.5 Å, F at 1.0 Å, F at 1.6 Å", "on_the_relaxed_bare_face": "each element's outermost atom lies at a depth of 0.0 Å for F and 0.8 Å for Be", "hse06_gap_eV": 11.07, "r2scan_rvv10_gap_without_spin_orbit_coupling_eV": 9.47, "spin_orbit_coupling_included": false, "bare_ionisation_energy_eV": null, "bare_electron_affinity_eV": null}, "film": {"formula": "TaN", "space_group": "P-62m", "lattice_lengths_A": [5.193, 5.193, 2.905], "face": "(10-10)", "cells_in_the_ending": 1, "outer_planes_before_relaxing": "TaN, TaN at 1.4 Å, TaN at 3.0 Å", "on_the_relaxed_bare_face": "each element's outermost atom lies at a depth of 0.0 Å for Ta and 0.2 Å for N", "note": "The lattice lengths are the unstrained crystal's, and the bare levels the strained film's.", "bare_work_function_eV": 4.89}, "fit": "5 cells of TaN(10-10) on 3 of BeF₂(10-10), in 70.5 Å² and 225 atoms; the film is strained by −1.9% and −4.7% in the plane and +2.2% along its normal", "values": {"electron_barrier_eV": 2.82, "hole_barrier_eV": 8.25, "work_of_separation_J_per_m2": null, "shortest_distance_across_A": 1.66, "interface_dipole_eV": null}, "standard_errors": {}, "definitions": {"electron_barrier_eV": "The substrate's conduction edge less the Fermi level.", "hole_barrier_eV": "The Fermi level less the substrate's valence edge.", "work_of_separation_J_per_m2": "The energy to part the interface into two relaxed slabs, with the film still strained.", "shortest_distance_across_A": "The shortest distance between an atom of the substrate and one of the film.", "interface_dipole_eV": "How far joining raises the film's levels against the substrate's, from where a common vacuum level puts them."}, "search": ["BeF₂ ends, before relaxing and in one cell of its face, in F, Be at 0.5 Å, F at 1.0 Å, F at 1.6 Å", "TaN ends, before relaxing and in one cell of its face, in TaN, TaN at 1.4 Å, TaN at 3.0 Å"], "other_endings": null, "bonding": "shortest distance across 1.66 Å (N–Be, the film's atom first); contacts within 1.17 times their covalent radii and 0.7 Å of both atoms' shortest: N–Be 4.3 per nm² at 1.66–1.73 Å, Ta–F 8.5 per nm² at 2.11–2.42 Å", "structure": {"cell_A": [[0.0, 5.093, 0.0], [-13.838, 0.0, 0.0], [0.0, 0.0, 46.08]], "symbols": "F F Be Be F F F Be F F F Be Be F F F Be F F F Be Be F F F Be F F F Be Be F F F Be F F F Be Be F F F Be F F F Be Be F F F Be F F F Be Be F F F Be F F F Be Be F F F Be F F F Be Be F F F Be F F F Be Be F F F Be F F F Be Be F F F Be F F F Be Be F F F Be F F F Be Be F F F Be F F F Be Be F F F Be F F F Be Be F F F Be F Ta N Ta N N Ta Ta N Ta N N Ta Ta N Ta N N Ta Ta N Ta N N Ta Ta N Ta N N Ta Ta N Ta N N Ta Ta N Ta N N Ta Ta N Ta N N Ta Ta N Ta N N Ta Ta N Ta N N Ta Ta N Ta N N Ta Ta N Ta N N Ta Ta N Ta N N Ta Ta N Ta N N Ta Ta N Ta N N Ta", "substrate_atoms": 135, "positions_from_the_learned_potential_A": [[-8.08, 1.49, 6.74], [-6.98, 4.19, 6.89], [-5.82, 3.61, 7.58], [-7.96, 0.25, 7.46], [-4.67, 4.52, 7.71], [-5.81, 2.39, 8.42], [-7.4, 0.47, 8.94], [-6.71, 1.71, 9.51], [-7.67, 2.82, 10.01], [-5.82, 1.2, 10.68], [-4.99, 3.95, 11.14], [-8.18, 3.39, 11.34], [-5.87, 0.02, 11.68], [-7.3, 4.56, 11.88], [-8.14, 2.23, 12.37], [-5.31, 0.53, 13.03], [-9.03, 1.7, 13.51], [-5.31, 2.86, 14.0], [-8.14, 1.17, 14.66], [-7.3, 3.93, 15.15], [-5.86, 3.4, 15.34], [-8.17, 0.0, 15.68], [-4.99, 4.56, 15.87], [-5.84, 2.23, 16.36], [-7.62, 0.53, 17.02], [-6.72, 1.7, 17.51], [-7.62, 2.86, 18.0], [-5.84, 1.17, 18.65], [-4.99, 3.93, 19.14], [-8.17, 3.4, 19.34], [-5.86, 0.0, 19.68], [-7.3, 4.56, 19.87], [-8.14, 2.23, 20.36], [-5.3, 0.47, 21.04], [-8.97, 1.66, 21.52], [-5.43, 2.82, 21.8], [-8.03, 1.07, 22.66], [-7.31, 3.78, 23.17], [-5.85, 3.31, 23.17], [-7.99, 5.05, 23.69], [-5.05, 4.55, 23.59], [-5.56, 2.16, 24.19], [-7.15, 0.52, 25.0], [-6.21, 1.87, 25.55], [-7.05, 3.15, 25.73], [-3.47, 1.49, 6.74], [-2.37, 4.19, 6.89], [-1.2, 3.61, 7.58], [-3.34, 0.25, 7.46], [-0.05, 4.52, 7.71], [-1.2, 2.39, 8.42], [-2.79, 0.47, 8.94], [-2.09, 1.71, 9.51], [-3.05, 2.82, 10.01], [-1.21, 1.2, 10.68], [-0.38, 3.95, 11.14], [-3.56, 3.39, 11.34], [-1.25, 0.02, 11.68], [-2.69, 4.56, 11.88], [-3.53, 2.23, 12.37], [-0.7, 0.53, 13.03], [-4.42, 1.7, 13.51], [-0.7, 2.86, 14.0], [-3.53, 1.17, 14.66], [-2.69, 3.93, 15.15], [-1.25, 3.4, 15.34], [-3.56, 0.0, 15.68], [-0.38, 4.56, 15.87], [-1.22, 2.23, 16.36], [-3.01, 0.53, 17.02], [-2.11, 1.7, 17.51], [-3.01, 2.86, 18.0], [-1.22, 1.17, 18.65], [-0.38, 3.93, 19.14], [-3.56, 3.4, 19.34], [-1.25, 0.0, 19.68], [-2.69, 4.56, 19.87], [-3.53, 2.23, 20.36], [-0.69, 0.5, 21.05], [-4.46, 1.69, 21.4], [-0.7, 2.7, 22.23], [-3.53, 1.28, 22.6], [-2.62, 4.09, 23.16], [-1.29, 3.37, 23.47], [-3.66, 0.07, 23.49], [-0.28, 4.49, 23.94], [-1.59, 2.39, 24.7], [-3.49, 0.67, 24.97], [-2.81, 2.01, 25.63], [-3.76, 3.25, 25.62], [-12.7, 1.49, 6.74], [-11.59, 4.19, 6.89], [-10.43, 3.61, 7.58], [-12.57, 0.25, 7.46], [-9.28, 4.52, 7.71], [-10.43, 2.39, 8.42], [-12.02, 0.47, 8.94], [-11.32, 1.71, 9.51], [-12.28, 2.82, 10.01], [-10.43, 1.2, 10.68], [-9.6, 3.95, 11.14], [-12.79, 3.39, 11.34], [-10.48, 0.02, 11.68], [-11.91, 4.56, 11.88], [-12.76, 2.23, 12.37], [-9.93, 0.53, 13.03], [-13.64, 1.7, 13.51], [-9.93, 2.86, 14.0], [-12.76, 1.17, 14.66], [-11.91, 3.93, 15.15], [-10.48, 3.4, 15.34], [-12.78, 0.0, 15.68], [-9.61, 4.56, 15.87], [-10.45, 2.23, 16.36], [-12.23, 0.53, 17.02], [-11.34, 1.7, 17.51], [-12.23, 2.86, 18.0], [-10.45, 1.17, 18.65], [-9.61, 3.93, 19.14], [-12.78, 3.4, 19.34], [-10.48, 0.0, 19.68], [-11.91, 4.56, 19.87], [-12.76, 2.23, 20.36], [-9.93, 0.54, 21.06], [-13.62, 1.65, 21.49], [-9.75, 2.83, 22.23], [-12.68, 1.11, 22.62], [-11.71, 3.97, 23.26], [-10.29, 3.41, 23.52], [-12.72, 5.06, 23.62], [-9.42, 4.6, 24.15], [-10.33, 2.32, 24.66], [-12.25, 0.64, 25.02], [-11.45, 1.96, 25.67], [-12.39, 3.2, 25.7], [-2.74, 4.71, 39.34], [-2.75, 1.5, 39.21], [-4.13, 2.12, 37.81], [-2.75, 3.75, 37.57], [-2.75, 1.19, 36.48], [-4.13, 4.7, 36.23], [-2.75, 2.14, 34.69], [-2.75, 4.14, 34.7], [-4.13, 4.69, 33.18], [-2.75, 1.17, 32.9], [-2.75, 3.72, 31.89], [-4.13, 2.15, 31.61], [-2.76, 4.68, 30.08], [-2.76, 1.6, 30.09], [-4.15, 2.18, 28.58], [-2.76, 3.75, 28.25], [-2.74, 1.34, 27.17], [-4.12, 4.8, 27.06], [-5.51, 4.71, 39.34], [-5.52, 1.5, 39.21], [-6.9, 2.12, 37.81], [-5.51, 3.75, 37.57], [-5.51, 1.19, 36.48], [-6.9, 4.7, 36.23], [-5.52, 2.14, 34.69], [-5.52, 4.14, 34.7], [-6.9, 4.69, 33.18], [-5.52, 1.17, 32.9], [-5.52, 3.73, 31.88], [-6.9, 2.14, 31.62], [-5.51, 4.67, 30.04], [-5.51, 1.6, 30.09], [-6.9, 2.15, 28.6], [-5.51, 3.75, 28.19], [-5.55, 1.29, 27.04], [-6.94, 4.76, 27.07], [-8.28, 4.71, 39.34], [-8.28, 1.5, 39.21], [-9.67, 2.12, 37.81], [-8.28, 3.75, 37.57], [-8.28, 1.19, 36.48], [-9.67, 4.7, 36.23], [-8.28, 2.14, 34.69], [-8.28, 4.14, 34.7], [-9.67, 4.69, 33.18], [-8.29, 1.17, 32.9], [-8.28, 3.71, 31.91], [-9.67, 2.14, 31.63], [-8.27, 4.66, 30.11], [-8.28, 1.58, 30.11], [-9.66, 2.18, 28.6], [-8.26, 3.73, 28.28], [-8.27, 1.23, 27.3], [-9.66, 4.87, 27.29], [-11.05, 4.71, 39.34], [-11.05, 1.5, 39.21], [-12.43, 2.12, 37.81], [-11.05, 3.75, 37.57], [-11.05, 1.19, 36.48], [-12.43, 4.7, 36.23], [-11.05, 2.14, 34.69], [-11.05, 4.14, 34.7], [-12.44, 4.69, 33.18], [-11.05, 1.17, 32.9], [-11.05, 3.72, 31.9], [-12.43, 2.15, 31.63], [-11.05, 4.68, 30.1], [-11.05, 1.6, 30.11], [-12.44, 2.16, 28.63], [-11.07, 3.73, 28.26], [-11.08, 1.32, 27.16], [-12.45, 4.78, 27.09], [-13.81, 4.71, 39.34], [-13.82, 1.5, 39.21], [-1.36, 2.12, 37.81], [-13.82, 3.75, 37.57], [-13.82, 1.19, 36.48], [-1.36, 4.7, 36.23], [-13.82, 2.14, 34.69], [-13.82, 4.14, 34.7], [-1.37, 4.69, 33.18], [-13.82, 1.17, 32.9], [-13.82, 3.71, 31.91], [-1.37, 2.14, 31.63], [-13.81, 4.67, 30.13], [-13.82, 1.59, 30.12], [-1.36, 2.19, 28.61], [-13.79, 3.74, 28.29], [-13.78, 1.25, 27.29], [-1.32, 4.88, 27.3]], "relaxed_positions_A": [[-8.08, 1.49, 6.74], [-6.98, 4.19, 6.89], [-5.82, 3.61, 7.58], [-7.96, 0.25, 7.46], [-4.67, 4.52, 7.71], [-5.81, 2.39, 8.42], [-7.4, 0.47, 8.94], [-6.71, 1.71, 9.51], [-7.67, 2.82, 10.01], [-5.82, 1.2, 10.68], [-4.99, 3.95, 11.14], [-8.18, 3.39, 11.34], [-5.87, 0.02, 11.68], [-7.3, 4.56, 11.88], [-8.14, 2.23, 12.37], [-5.31, 0.53, 13.03], [-9.03, 1.7, 13.51], [-5.31, 2.86, 14.0], [-8.14, 1.17, 14.66], [-7.3, 3.93, 15.15], [-5.86, 3.4, 15.34], [-8.17, 0.0, 15.68], [-4.99, 4.56, 15.87], [-5.84, 2.23, 16.36], [-7.62, 0.53, 17.02], [-6.72, 1.7, 17.51], [-7.62, 2.86, 18.0], [-5.84, 1.17, 18.65], [-4.99, 3.93, 19.14], [-8.17, 3.4, 19.34], [-5.86, 0.0, 19.68], [-7.3, 4.56, 19.87], [-8.14, 2.23, 20.36], [-5.28, 0.47, 21.01], [-8.94, 1.64, 21.54], [-5.41, 2.8, 21.82], [-7.99, 1.06, 22.62], [-7.28, 3.78, 23.17], [-5.83, 3.3, 23.21], [-7.97, 5.06, 23.71], [-5.02, 4.55, 23.56], [-5.53, 2.14, 24.2], [-7.18, 0.54, 24.99], [-6.17, 1.87, 25.6], [-7.04, 3.12, 25.73], [-3.47, 1.49, 6.74], [-2.37, 4.19, 6.89], [-1.2, 3.61, 7.58], [-3.34, 0.25, 7.46], [-0.05, 4.52, 7.71], [-1.2, 2.39, 8.42], [-2.79, 0.47, 8.94], [-2.09, 1.71, 9.51], [-3.05, 2.82, 10.01], [-1.21, 1.2, 10.68], [-0.38, 3.95, 11.14], [-3.56, 3.39, 11.34], [-1.25, 0.02, 11.68], [-2.69, 4.56, 11.88], [-3.53, 2.23, 12.37], [-0.7, 0.53, 13.03], [-4.42, 1.7, 13.51], [-0.7, 2.86, 14.0], [-3.53, 1.17, 14.66], [-2.69, 3.93, 15.15], [-1.25, 3.4, 15.34], [-3.56, 0.0, 15.68], [-0.38, 4.56, 15.87], [-1.22, 2.23, 16.36], [-3.01, 0.53, 17.02], [-2.11, 1.7, 17.51], [-3.01, 2.86, 18.0], [-1.22, 1.17, 18.65], [-0.38, 3.93, 19.14], [-3.56, 3.4, 19.34], [-1.25, 0.0, 19.68], [-2.69, 4.56, 19.87], [-3.53, 2.23, 20.36], [-0.67, 0.49, 21.01], [-4.43, 1.68, 21.45], [-0.71, 2.67, 22.23], [-3.5, 1.24, 22.59], [-2.6, 4.08, 23.17], [-1.27, 3.35, 23.51], [-3.62, 0.06, 23.55], [-0.24, 4.48, 23.85], [-1.58, 2.35, 24.68], [-3.47, 0.68, 24.98], [-2.78, 2.03, 25.69], [-3.74, 3.25, 25.64], [-12.7, 1.49, 6.74], [-11.59, 4.19, 6.89], [-10.43, 3.61, 7.58], [-12.57, 0.25, 7.46], [-9.28, 4.52, 7.71], [-10.43, 2.39, 8.42], [-12.02, 0.47, 8.94], [-11.32, 1.71, 9.51], [-12.28, 2.82, 10.01], [-10.43, 1.2, 10.68], [-9.6, 3.95, 11.14], [-12.79, 3.39, 11.34], [-10.48, 0.02, 11.68], [-11.91, 4.56, 11.88], [-12.76, 2.23, 12.37], [-9.93, 0.53, 13.03], [-13.64, 1.7, 13.51], [-9.93, 2.86, 14.0], [-12.76, 1.17, 14.66], [-11.91, 3.93, 15.15], [-10.48, 3.4, 15.34], [-12.78, 0.0, 15.68], [-9.61, 4.56, 15.87], [-10.45, 2.23, 16.36], [-12.23, 0.53, 17.02], [-11.34, 1.7, 17.51], [-12.23, 2.86, 18.0], [-10.45, 1.17, 18.65], [-9.61, 3.93, 19.14], [-12.78, 3.4, 19.34], [-10.48, 0.0, 19.68], [-11.91, 4.56, 19.87], [-12.76, 2.23, 20.36], [-9.9, 0.53, 21.02], [-13.61, 1.64, 21.53], [-9.76, 2.8, 22.18], [-12.64, 1.08, 22.6], [-11.7, 3.94, 23.21], [-10.28, 3.39, 23.51], [-12.67, 5.05, 23.65], [-9.43, 4.61, 24.01], [-10.29, 2.27, 24.59], [-12.22, 0.64, 25.0], [-11.37, 1.97, 25.68], [-12.28, 3.21, 25.67], [-2.77, 4.74, 39.41], [-2.78, 1.53, 39.28], [-4.16, 2.16, 37.88], [-2.78, 3.79, 37.64], [-2.78, 1.23, 36.55], [-4.16, 4.74, 36.29], [-2.78, 2.17, 34.76], [-2.78, 4.18, 34.77], [-4.16, 4.73, 33.24], [-2.78, 1.2, 32.96], [-2.79, 3.75, 31.95], [-4.16, 2.18, 31.69], [-2.79, 4.72, 30.14], [-2.79, 1.65, 30.16], [-4.17, 2.21, 28.63], [-2.81, 3.76, 28.31], [-2.75, 1.36, 27.23], [-4.16, 4.81, 27.1], [-5.54, 4.74, 39.41], [-5.55, 1.53, 39.28], [-6.93, 2.16, 37.88], [-5.54, 3.79, 37.64], [-5.54, 1.23, 36.55], [-6.93, 4.74, 36.29], [-5.54, 2.17, 34.76], [-5.54, 4.18, 34.77], [-6.93, 4.73, 33.24], [-5.55, 1.2, 32.96], [-5.54, 3.75, 31.94], [-6.93, 2.18, 31.69], [-5.55, 4.71, 30.11], [-5.54, 1.64, 30.14], [-6.94, 2.19, 28.66], [-5.56, 3.76, 28.26], [-5.58, 1.29, 27.11], [-7.03, 4.76, 27.08], [-8.31, 4.74, 39.41], [-8.31, 1.53, 39.28], [-9.7, 2.16, 37.88], [-8.31, 3.79, 37.64], [-8.31, 1.23, 36.55], [-9.7, 4.74, 36.29], [-8.31, 2.17, 34.76], [-8.31, 4.18, 34.77], [-9.7, 4.73, 33.24], [-8.31, 1.2, 32.96], [-8.31, 3.74, 31.97], [-9.7, 2.18, 31.7], [-8.3, 4.71, 30.17], [-8.31, 1.64, 30.19], [-9.7, 2.21, 28.66], [-8.3, 3.75, 28.37], [-8.31, 1.25, 27.41], [-9.71, 4.88, 27.38], [-11.08, 4.74, 39.41], [-11.08, 1.53, 39.28], [-12.46, 2.16, 37.88], [-11.08, 3.79, 37.64], [-11.08, 1.23, 36.55], [-12.46, 4.74, 36.29], [-11.08, 2.17, 34.76], [-11.08, 4.18, 34.77], [-12.47, 4.73, 33.24], [-11.08, 1.2, 32.96], [-11.08, 3.75, 31.96], [-12.46, 2.18, 31.7], [-11.09, 4.71, 30.16], [-11.08, 1.64, 30.18], [-12.46, 2.19, 28.68], [-11.12, 3.74, 28.33], [-11.11, 1.33, 27.2], [-12.55, 4.78, 27.09], [-13.84, 4.74, 39.41], [-13.85, 1.53, 39.28], [-1.39, 2.16, 37.88], [-13.85, 3.79, 37.64], [-13.85, 1.23, 36.55], [-1.39, 4.74, 36.29], [-13.85, 2.17, 34.76], [-13.85, 4.18, 34.77], [-1.39, 4.73, 33.24], [-13.85, 1.2, 32.96], [-13.85, 3.74, 31.97], [-1.4, 2.18, 31.7], [-13.84, 4.72, 30.18], [-13.85, 1.65, 30.19], [-1.39, 2.23, 28.67], [-13.82, 3.76, 28.38], [-13.82, 1.26, 27.41], [-1.37, 4.89, 27.35]], "largest_force_eV_per_A": 0.052}, "notes_on_the_results": {"warnings": ["The comparison with measurements ranked the pairs of endings by their works of separation less the learned potential's costs of cutting their faces, and wasn't repeated with this ranking."], "why_null": "Values of bare_ionisation_energy_eV, bare_electron_affinity_eV, work_of_separation_J_per_m2, interface_dipole_eV and other_endings that aren't known to be sound are left out."}, "run_times": ["structure search with the learned potential PET-MAD and D3 (225 atoms): 1,053 s on 16 vCPUs (AMD EPYC).", "r²SCAN+rVV10 potentials and edges of a bulk crystal in our DFT code (9 atoms): 5 s on 16 vCPUs (AMD EPYC).", "HSE06 band edges of a bulk crystal in our DFT code (9 atoms): 9 s on 16 vCPUs (AMD EPYC).", "r²SCAN+rVV10 relaxation of a slab in our DFT code, 7 runs (90 to 225 atoms): 109 to 1,204 s each on 16 vCPUs (AMD EPYC, Intel Xeon).", "r²SCAN+rVV10 single point of a slab in our DFT code, 7 runs (90 to 225 atoms): 38 to 286 s each on 16 vCPUs (AMD EPYC, Intel Xeon).", "r²SCAN+rVV10 single points of two or three slabs that differ in their far faces, for the ranking, in our DFT code, 2 runs (18 to 54 atoms): 55 to 130 s each on 16 vCPUs (Intel Xeon).", "HSE06 band edges of BeF₂, at listed points and over the zone, in our DFT code (9 atoms): 12 s on 16 vCPUs (AMD EPYC)."]}